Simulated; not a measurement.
{"formula": "ScWC2", "space_group": "P6_3/mmc", "property": "orbital make-up of the electronic states", "method": {"name": "r²SCAN, with Löwdin's projections of the states", "program": "our DFT code", "known_error": "In our tests on 61 crystals, our DFT code and VASP agreed within 0.05 eV on a centre and 1 point on a share nine times in ten, but another choice of orbitals often changes a share by 10 to 60% of itself, and typically moves a centre by 0.1 eV, or by 0.3 for an early metal's d and 0.7 for a metal's p."}, "notes": ["Our DFT code projects the states on free atoms' orbitals, made orthogonal by Löwdin's method, and our own script averages over energy, so counts and shares are approximate.", "A shell's centre is the mean energy of the middle 80% of its filled states, over all its element's atoms, and its marks are the means around their 10% and 90% points. Its count includes its share of the bonds, so a formally empty shell has one too.", "Energies are from the Fermi level, and states are counted down to −17 eV. A shell may have gaps between its marks, so its centre is a mean and needn't be a level. Weight in a distant band can pull a mark far out, and the centre too.", "Densities of states are of both spins, and are converged to about 5%, except beside narrow peaks and in dips. Those at the Fermi level are averaged over about 0.1 eV, so beside a steep edge they take in its tail.", "The rest of the states lies in shells that aren't named, such as most elements' outer s, or in no orbital, as between the atoms. Most metals' empty p shells aren't projected on, so their neighbours' counts and shares take in part of that weight.", "The d shell of Sc is wide enough to take in part of the neighbours' states, so its weight in the filled states and at the Fermi level can be too high.", "These states are calculated without spin–orbit coupling, which would split W 5d."], "caution": "The crystal's structure or ground state is in some doubt; see the notes after the results.", "structure": {"cell": {"a": 3.106, "c": 10.598}, "sites": [["Sc", "2a", 0, 0, 0], ["W", "2c", "1/3", "2/3", 0.25], ["C", "4f", "1/3", "2/3", 0.6335]], "relaxed_in": "r²SCAN", "starting_structure": "a guess, made by putting other elements into another crystal's structure, and relaxing or resizing it with learned potentials"}, "values": {"filled_shells": {"Sc 3d": {"electrons_per_atom": 1.9, "centre_eV": null, "lower_mark_eV": null, "upper_mark_eV": -0.9}, "W 5d": {"electrons_per_atom": 4.6, "centre_eV": null, "lower_mark_eV": null, "upper_mark_eV": -0.7}, "C 2p": {"electrons_per_atom": 3.3, "centre_eV": -3.36, "lower_mark_eV": -5.7, "upper_mark_eV": -1.0}}, "states_at_the_fermi_level_per_eV_per_atom": 0.74, "mean_states_per_eV_per_atom_in_ranges_from_the_fermi_level": {"−1.5 to 0 eV": 0.38, "−0.3 to 0 eV": 0.65, "0 to 0.3 eV": 0.59, "0 to 1.5 eV": 0.16}, "shares_at_the_fermi_level_percent": {"C 2p": 44, "W 5d": 43, "Sc 3d": 8, "the rest": 5}, "states_at_the_fermi_level_per_eV_per_atom_of_its_element": {"Sc 3d": 0.23, "W 5d": 1.28, "C 2p": 0.65}}, "ground_state": {"method": "r²SCAN", "program": "our DFT code", "energy_above_hull_meV_per_atom": 19, "magnetic_order": "none"}, "notes_on_the_results": {"notes": ["Part of Sc 3d lies far down, among the s bands, which pull its lower mark down to −9.2 eV, and can pull its centre too, which comes out at −3.22 eV, so neither is given as a value.", "Part of W 5d lies far down, among the s bands, which pull its lower mark down to −9.6 eV, and can pull its centre too, which comes out at −3.94 eV, so neither is given as a value.", "Within 1.5 eV of the Fermi level the density of states, per eV and atom and averaged over about 0.1 eV, is highest (0.75) at +0.05 eV. It stays above half of that from −0.33 to +0.23 eV. Within 1.5 eV of the Fermi level it is lowest (0.014) at the upper end of that range.", "The remaining notes are on the crystal's structure and ground state.", "The crystal lies 19 meV per atom above another structure of this formula, one from our own calculations in space group R-3m."]}, "run_times": {"this_property": ["Our DFT code, r²SCAN single point with density of states (8 atoms, 676 k-points, 4,032-point k-mesh for the density of states): 32 s on 4 vCPUs (Intel Xeon)."]}}